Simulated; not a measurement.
{"series": "Adsorption of HCl on NHx-ended silicon nitride", "what_changes": "its form and face", "about": "These values are gathered from the members' own records, and the series may have further members that aren't given here. A pair of members is compared in the methods that have both. The methods disagree on it if two put it in opposite orders, each by more than any stated margin, and it's otherwise too close to tell if one is within that margin. Signs are counted likewise. A percentage is null where the mean size is within the margin. Agreement between methods doesn't show that they're right.", "quantities": [{"quantity": "adsorption energy, in eV", "methods_and_checks": ["Plane-wave PAW DFT, with one adsorbate in a periodic slab's cell. A learned potential proposed the poses, r²SCAN+rVV10 relaxed the best, and the other functionals took its lowest structure, which they relaxed again on metals and left as it was elsewhere, so another form may be lower in them. Each value is for the lowest structure found in which the adsorbate stays whole, counted from the clean slab and the free adsorbate, and is negative for binding. A member that reacted in every start, or in effect in its lowest structure, is missing. Reactions weren't searched for and no barrier was calculated, so a member with no remark on a lower product may be only metastable too. Members can also differ in their cell, as each one's coverage shows, and unlike surfaces in their slab's thickness and in how fully they're ended."], "members": [{"member": "β-Si₃N₄(0001) with 6.0 NH₂ and 6.0 NH per nm²", "note": "0.7 per nm²; no bond to the surface; the search also met a lower product of a reaction, at -1.07 eV in r²SCAN+rVV10; its class is unchecked against measurements", "r²SCAN+rVV10": -0.14, "rev-vdW-DF2": -0.13, "RPBE-D3": -0.15, "HSE06-D3": -0.16, "ωB97M-V": -0.14}, {"member": "β-Si₃N₄(10-10) with 4.5 NH₂ and 4.5 NH per nm²", "note": "0.8 per nm²; no bond to the surface; the search also met a lower product of a reaction, at -1.52 eV in r²SCAN+rVV10; its class is unchecked against measurements", "r²SCAN+rVV10": -0.21, "rev-vdW-DF2": -0.21, "RPBE-D3": -0.22, "HSE06-D3": -0.25, "ωB97M-V": -0.22}, {"member": "amorphous Si₃N₄ with 4.3 NH₂ and 4.3 NH per nm²", "note": "0.9 per nm²; no bond to the surface; counted from a metastable form of the clean slab; the search also met a lower product of a reaction, at -1.41 eV in r²SCAN+rVV10; its class is unchecked against measurements", "r²SCAN+rVV10": -0.24, "rev-vdW-DF2": -0.23, "RPBE-D3": -0.25, "HSE06-D3": -0.27, "ωB97M-V": -0.25}], "agreement": {"margin": 0.05, "all methods": {"on_each_member's_sign": {"agree": 3, "disagree": 0}, "on_each_pair's_order": {"agree": 2, "disagree": 0, "too_close_to_tell": 1}}, "rev-vdW-DF2 against r²SCAN+rVV10": {"on_each_member's_sign": {"agree": 3, "disagree": 0}, "on_each_pair's_order": {"agree": 2, "disagree": 0, "too_close_to_tell": 1}, "mean_difference": 0.00667, "mean_absolute_difference_as_percent_of_the_mean_size": 3.4, "mean_absolute_difference_in_changes_between_members_as_percent_of_their_mean_size": 10.0}, "RPBE-D3 against r²SCAN+rVV10": {"on_each_member's_sign": {"agree": 3, "disagree": 0}, "on_each_pair's_order": {"agree": 2, "disagree": 0, "too_close_to_tell": 1}, "mean_difference": -0.01, "mean_absolute_difference_as_percent_of_the_mean_size": 5.1, "mean_absolute_difference_in_changes_between_members_as_percent_of_their_mean_size": 0.0}, "HSE06-D3 against r²SCAN+rVV10": {"on_each_member's_sign": {"agree": 3, "disagree": 0}, "on_each_pair's_order": {"agree": 2, "disagree": 0, "too_close_to_tell": 1}, "mean_difference": -0.03, "mean_absolute_difference_as_percent_of_the_mean_size": 15.3, "mean_absolute_difference_in_changes_between_members_as_percent_of_their_mean_size": 20.0}, "ωB97M-V against r²SCAN+rVV10": {"on_each_member's_sign": {"agree": 3, "disagree": 0}, "on_each_pair's_order": {"agree": 2, "disagree": 0, "too_close_to_tell": 1}, "mean_difference": -0.00667, "mean_absolute_difference_as_percent_of_the_mean_size": 3.4, "mean_absolute_difference_in_changes_between_members_as_percent_of_their_mean_size": 10.0}}}]}